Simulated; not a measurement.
{"formula": "CsPaAt6", "space_group": "R-3m", "property": "Bader charges", "method": {"name": "r²SCAN+rVV10, with Bader's analysis of the density", "program": "our DFT code", "known_error": "In our tests on over 100 crystals, our DFT code's and VASP's mean charges of an element differed by 0.01 e in the median, and by about 0.3 e at most, in perchlorates, where our DFT code's match a calculation with all the electrons."}, "notes": ["A Bader charge is not an oxidation state: in a salt it's usually smaller, and in an alloy it also counts how the atoms share the space.", "Our own script averages the atoms' charges, and gives any maximum of the density on a bond between two like atoms of a non-metal or metalloid to those atoms.", "The values leave out spin–orbit coupling.", "The remaining notes are on the crystal's structure and ground state.", "Nearly all the compounds of At from which the hull is built are copies of like elements' compounds, so a missing competing phase is likelier than usual.", "Few compounds of Pa have been made, so a missing competing phase is likelier than usual.", "Spin–orbit coupling, left out unless a result names it, is strong in At. In our r²SCAN tests it raised four astatides' formation energies by 0.2 eV per At atom, lowered KAtF₄'s by as much, and narrowed the astatides' gaps by up to 0.9 eV."], "caution": "The crystal's structure or ground state is in some doubt; see the notes after the results.", "values": {"mean_charges_e": {"Cs": 0.84, "Pa": 1.97, "At": -0.47}, "mean_basin_volumes_Å3": {"Cs": 43.0, "Pa": 22.0, "At": 56.7}}, "structure": {"cell": {"a": 11.584, "c": 10.491}, "sites": [["Cs", "3a", 0, 0, 0], ["Pa", "3b", 0, 0, 0.5], ["At", "18h", 0.1235, 0.8765, 0.6658]], "relaxed_in": "r²SCAN+rVV10", "starting_structure": "a guess, made by putting other elements into another crystal's structure, with its cell estimated from like compounds, by learned potentials and a fit to DFT's volumes"}, "ground_state": {"method": "r²SCAN+rVV10", "program": "our DFT code", "energy_above_hull_meV_per_atom": 2, "magnetic_order": "none"}, "notes_on_the_results": {"notes": ["The remaining notes are on the crystal's structure and ground state.", "The crystal's relaxation began in space group C2/m with 8 atoms in the primitive cell, and ended within 0.03 Å of the higher symmetry of space group R-3m.", "At its size, the gap in r²SCAN+rVV10 is typically 20 to 40% too narrow, by our tests, and can be under half the real one."]}, "run_times": {"this_property": ["Our DFT code, r²SCAN+rVV10 single point with Bader charges (8 atoms, 96 k-points): 90 s on 4 vCPUs (Intel Xeon)."]}}